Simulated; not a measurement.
{"formula": "Ba2Ni3Ga5", "space_group": "Ibam", "property": "Bader charges", "method": {"name": "r²SCAN, with Bader's analysis of the density", "program": "our DFT code", "known_error": "In our tests on over 100 crystals, our DFT code's and VASP's mean charges of an element differed by 0.01 e in the median, and by about 0.3 e at most, in perchlorates, where our DFT code's match a calculation with all the electrons."}, "notes": ["Sites are numbered by element in the order of the structure's list, and are given only where an element's atoms differ by 0.05 e or more.", "A Bader charge is not an oxidation state: in a salt it's usually smaller, and in an alloy it also counts how the atoms share the space.", "Our own script averages the atoms' charges, and gives any maximum of the density on a bond between two like atoms of a non-metal or metalloid to those atoms.", "Electrons between the atoms, as in an electride, count as an atom's unless the density has a maximum there."], "structure": {"cell": {"a": 11.189, "b": 12.519, "c": 5.792}, "sites": [["Ba", "8j", 0.231, 0.3634, 0], ["Ni", "4a", 0, 0, 0.25], ["Ni", "8j", 0.0846, 0.6363, 0], ["Ga", "4b", 0.5, 0, 0.25], ["Ga", "8g", 0, 0.2242, 0.25], ["Ga", "8j", 0.1321, 0.0952, 0]], "relaxed_in": "r²SCAN", "starting_structure": "a guess, made by putting other elements into a known structure and scaling its cell"}, "values": {"mean_charges_e": {"Ba": 1.2, "Ni": -0.52, "Ga": -0.17}, "charges_of_unlike_sites_e": {"Ni1": -0.39, "Ni2": -0.58, "Ga1": -0.01, "Ga2": -0.11, "Ga3": -0.31}, "mean_basin_volumes_Å3": {"Ba": 25.5, "Ni": 18.0, "Ga": 19.6}}, "ground_state": {"method": "r²SCAN", "program": "our DFT code", "energy_above_hull_meV_per_atom": 154, "magnetic_order": "none"}, "run_times": {"this_property": ["Our DFT code, r²SCAN single point with Bader charges (20 atoms, 288 k-points): 41 s on 16 vCPUs (Intel Xeon)."]}}